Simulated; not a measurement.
{"series": "Adsorption of the methylaluminium chlorides on Mo(110), with half a layer of O in threefold hollows (2×1), beyond DFT", "what_changes": "the number of Cl", "about": "These values are gathered from the members' own records, and the series may have further members that aren't given here. A pair of members is compared in the methods that have both. The methods disagree on it if two put it in opposite orders, each by more than any stated margin, and it's otherwise too close to tell if one is within that margin. Signs are counted likewise. A percentage is null where the mean size is within the margin. Agreement between methods doesn't show that they're right.", "quantities": [{"quantity": "adsorption energy, in eV", "methods_and_checks": ["Plane-wave PAW DFT, with one adsorbate in a periodic slab's cell. A learned potential proposed the poses, r²SCAN+rVV10 relaxed the best, and the other functionals took its lowest structure, which they relaxed again on metals and left as it was elsewhere, so another form may be lower in them. Each value is for the lowest structure found in which the adsorbate stays whole, counted from the clean slab and the free adsorbate, and is negative for binding. A member that reacted in every start, or in effect in its lowest structure, is missing. Reactions weren't searched for and no barrier was calculated, so a member with no remark on a lower product may be only metastable too. Members can also differ in their cell, as each one's coverage shows, and unlike surfaces in their slab's thickness and in how fully they're ended. The methods beyond DFT are single points on r²SCAN+rVV10's structures. The RPA takes the whole slab and PBEsol's orbitals, and rSE adds renormalised single excitations. A CCSD(T)-corrected value is RPA+rSE's on the slab, or failing that r²SCAN+rVV10's, plus CCSD(T)'s difference from it on a capped cluster."], "members": [{"member": "AlMe3", "note": "0.9 per nm²; Al bonded to the surface's O at 1.85 Å; counted from the monomer, though its vapour can be largely dimers; the search also met a lower product of a reaction, at -2.70 eV in r²SCAN+rVV10; in r²SCAN+rVV10 its class is unchecked against measurements; in RPA its class is unchecked against measurements", "RPA": -1.19, "r²SCAN+rVV10": -1.51, "rev-vdW-DF2": -1.26}, {"member": "AlMe2Cl", "note": "0.9 per nm²; Al bonded to the surface's O at 1.83 Å; counted from the monomer, though its vapour can be largely dimers; the search also met a lower product of a reaction, at -2.75 eV in r²SCAN+rVV10; in r²SCAN+rVV10 its class is unchecked against measurements; in RPA its class is unchecked against measurements", "RPA": -1.88, "r²SCAN+rVV10": -2.13, "rev-vdW-DF2": -1.86, "vdW-DF2": -1.55}, {"member": "AlCl3", "note": "0.9 per nm²; Al bonded to the surface's O at 1.78 Å; counted from the monomer, though its vapour can be largely dimers; the search also met a lower product of a reaction, at -2.97 eV in r²SCAN+rVV10; in r²SCAN+rVV10 its class is unchecked against measurements; in RPA its class is unchecked against measurements", "RPA": -1.95, "r²SCAN+rVV10": -2.22, "rev-vdW-DF2": -1.94, "vdW-DF2": -1.67}], "agreement": {"margin": 0.05, "all methods": {"on_each_member's_sign": {"agree": 3, "disagree": 0}, "on_each_pair's_order": {"agree": 3, "disagree": 0}}, "r²SCAN+rVV10 against RPA": {"on_each_member's_sign": {"agree": 3, "disagree": 0}, "on_each_pair's_order": {"agree": 3, "disagree": 0}, "mean_difference": -0.28, "mean_absolute_difference_as_percent_of_the_mean_size": 16.7, "mean_absolute_difference_in_changes_between_members_as_percent_of_their_mean_size": 9.2}, "rev-vdW-DF2 against RPA": {"on_each_member's_sign": {"agree": 3, "disagree": 0}, "on_each_pair's_order": {"agree": 3, "disagree": 0}, "mean_difference": -0.0133, "mean_absolute_difference_as_percent_of_the_mean_size": 2.0, "mean_absolute_difference_in_changes_between_members_as_percent_of_their_mean_size": 11.8}, "vdW-DF2 against RPA": {"on_each_member's_sign": {"agree": 2, "disagree": 0}, "on_each_pair's_order": {"agree": 1, "disagree": 0}, "mean_difference": 0.305, "mean_absolute_difference_as_percent_of_the_mean_size": 15.9, "mean_absolute_difference_in_changes_between_members_as_percent_of_their_mean_size": 71.4}}}]}